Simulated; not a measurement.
{"formula": "BaBiVO5", "space_group": "P-1", "property": "infrared spectrum", "method": {"name": "r²SCAN, from the harmonic vibrations at Γ and the Born charges", "program": "dft", "known_error": "In our tests of r²SCAN on 200 measured infrared and Raman lines of 41 crystals, half of the frequencies were within 1.6% and nine in ten within 7%, soft ones worst, but no intensity was compared with a measurement."}, "notes": ["By symmetry, the optical modes are 24Ag, seen in Raman spectra alone; and 21Au, seen in infrared spectra alone.", "Only a few kinds of bond are examined in naming a mode's motion, so it may also stretch others.", "The lines are at their harmonic, transverse frequencies. Stability away from Γ wasn't calculated. Intensities are areas, averaged over directions and for a mole of the formula as it's written. A relative one has the largest as 100, and is null where symmetry forbids the line. Only the main shares of the kinetic energy are given.", "The values leave out spin–orbit coupling.", "The remaining notes are on the crystal's structure and ground state.", "With spin–orbit coupling a gap in r²SCAN is usually too narrow, so it needn't be nearer the real one than the gap without."], "values": {"infrared_active_lines": 21, "strongest_line_cm-1": 724, "its_intensity_km_per_mol": 1953, "total_intensity_km_per_mol": 7123, "highest_polar_longitudinal_frequency_cm-1": 912, "lines": [{"frequency_cm-1": 59, "symmetry": "Ag", "relative_intensity": null, "raman_active": true, "kinetic_energy": "Ba 61%, Bi 20%"}, {"frequency_cm-1": 74, "symmetry": "Au", "relative_intensity": 1, "raman_active": false, "kinetic_energy": "Bi 45%, Ba 41%"}, {"frequency_cm-1": 76, "symmetry": "Ag", "relative_intensity": null, "raman_active": true, "kinetic_energy": "Bi 68%, Ba 15%"}, {"frequency_cm-1": 85, "symmetry": "Ag", "relative_intensity": null, "raman_active": true, "kinetic_energy": "Bi 73%"}, {"frequency_cm-1": 89, "symmetry": "Au", "relative_intensity": 1, "raman_active": false, "kinetic_energy": "Ba 41%, Bi 30%, O 24%"}, {"frequency_cm-1": 95, "symmetry": "Ag", "relative_intensity": null, "raman_active": true, "kinetic_energy": "Ba 45%, O 23%, V 19%"}, {"frequency_cm-1": 102, "symmetry": "Ag", "relative_intensity": null, "raman_active": true, "kinetic_energy": "Ba 68%, Bi 20%"}, {"frequency_cm-1": 108, "symmetry": "Au", "relative_intensity": 5, "raman_active": false, "kinetic_energy": "Bi 43%, O 28%, V 15%"}, {"frequency_cm-1": 112, "symmetry": "Ag", "relative_intensity": null, "raman_active": true, "kinetic_energy": "Ba 47%, O 41%"}, {"frequency_cm-1": 119, "symmetry": "Au", "relative_intensity": 8, "raman_active": false, "kinetic_energy": "Ba 39%, O 32%, Bi 21%"}, {"frequency_cm-1": 127, "symmetry": "Au", "relative_intensity": 12, "raman_active": false, "kinetic_energy": "O 44%, Ba 29%, V 25%"}, {"frequency_cm-1": 130, "symmetry": "Ag", "relative_intensity": null, "raman_active": true, "kinetic_energy": "O 42%, V 32%, Ba 17%", "motion": "shifts VO₄ groups"}, {"frequency_cm-1": 146, "symmetry": "Ag", "relative_intensity": null, "raman_active": true, "kinetic_energy": "O 47%, Bi 29%, V 15%"}, {"frequency_cm-1": 150, "symmetry": "Au", "relative_intensity": 19, "raman_active": false, "kinetic_energy": "O 43%, Ba 32%, V 23%", "motion": "shifts VO₄ groups"}, {"frequency_cm-1": 163, "symmetry": "Au", "relative_intensity": 11, "raman_active": false, "kinetic_energy": "O 84%", "motion": "turns VO₄ groups"}, {"frequency_cm-1": 170, "symmetry": "Ag", "relative_intensity": null, "raman_active": true, "kinetic_energy": "Bi 46%, O 25%, Ba 15%"}, {"frequency_cm-1": 173, "symmetry": "Ag", "relative_intensity": null, "raman_active": true, "kinetic_energy": "O 87%", "motion": "turns VO₄ groups"}, {"frequency_cm-1": 193, "symmetry": "Au", "relative_intensity": 11, "raman_active": false, "kinetic_energy": "O 74%", "motion": "turns VO₄ groups"}, {"frequency_cm-1": 195, "symmetry": "Ag", "relative_intensity": null, "raman_active": true, "kinetic_energy": "O 77%", "motion": "turns VO₄ groups"}, {"frequency_cm-1": 207, "symmetry": "Ag", "relative_intensity": null, "raman_active": true, "kinetic_energy": "O 86%", "motion": "turns VO₄ groups"}, {"frequency_cm-1": 208, "symmetry": "Au", "relative_intensity": 0, "raman_active": false, "kinetic_energy": "O 97%", "motion": "turns VO₄ groups"}, {"frequency_cm-1": 248, "symmetry": "Ag", "relative_intensity": null, "raman_active": true, "kinetic_energy": "O 97%"}, {"frequency_cm-1": 262, "symmetry": "Au", "relative_intensity": 11, "raman_active": false, "kinetic_energy": "O 96%"}, {"frequency_cm-1": 312, "symmetry": "Au", "relative_intensity": 17, "raman_active": false, "kinetic_energy": "O 89%", "motion": "bends VO₄ groups"}, {"frequency_cm-1": 325, "symmetry": "Ag", "relative_intensity": null, "raman_active": true, "kinetic_energy": "O 97%", "motion": "bends VO₄ groups"}, {"frequency_cm-1": 337, "symmetry": "Au", "relative_intensity": 0, "raman_active": false, "kinetic_energy": "O 92%", "motion": "bends VO₄ groups"}, {"frequency_cm-1": 342, "symmetry": "Ag", "relative_intensity": null, "raman_active": true, "kinetic_energy": "O 98%", "motion": "bends VO₄ groups"}, {"frequency_cm-1": 350, "symmetry": "Au", "relative_intensity": 7, "raman_active": false, "kinetic_energy": "O 89%", "motion": "bends VO₄ groups"}, {"frequency_cm-1": 367, "symmetry": "Ag", "relative_intensity": null, "raman_active": true, "kinetic_energy": "O 90%", "motion": "bends VO₄ groups"}, {"frequency_cm-1": 373, "symmetry": "Au", "relative_intensity": 0, "raman_active": false, "kinetic_energy": "O 94%", "motion": "bends VO₄ groups"}, {"frequency_cm-1": 383, "symmetry": "Ag", "relative_intensity": null, "raman_active": true, "kinetic_energy": "O 84%, V 16%", "motion": "bends VO₄ groups"}, {"frequency_cm-1": 394, "symmetry": "Au", "relative_intensity": 13, "raman_active": false, "kinetic_energy": "O 84%", "motion": "stretches Bi–O"}, {"frequency_cm-1": 397, "symmetry": "Au", "relative_intensity": 2, "raman_active": false, "kinetic_energy": "O 88%", "motion": "bends VO₄ groups"}, {"frequency_cm-1": 404, "symmetry": "Ag", "relative_intensity": null, "raman_active": true, "kinetic_energy": "O 89%", "motion": "bends VO₄ groups"}, {"frequency_cm-1": 444, "symmetry": "Ag", "relative_intensity": null, "raman_active": true, "kinetic_energy": "O 96%", "motion": "stretches Bi–O"}, {"frequency_cm-1": 513, "symmetry": "Au", "relative_intensity": 37, "raman_active": false, "kinetic_energy": "O 88%", "motion": "stretches Bi–O"}, {"frequency_cm-1": 542, "symmetry": "Ag", "relative_intensity": null, "raman_active": true, "kinetic_energy": "O 96%", "motion": "stretches Bi–O"}, {"frequency_cm-1": 724, "symmetry": "Au", "relative_intensity": 100, "raman_active": false, "kinetic_energy": "O 60%, V 40%", "motion": "stretches V–O antisymmetrically"}, {"frequency_cm-1": 731, "symmetry": "Ag", "relative_intensity": null, "raman_active": true, "kinetic_energy": "O 58%, V 41%", "motion": "stretches V–O antisymmetrically"}, {"frequency_cm-1": 789, "symmetry": "Ag", "relative_intensity": null, "raman_active": true, "kinetic_energy": "O 64%, V 36%", "motion": "stretches V–O antisymmetrically"}, {"frequency_cm-1": 814, "symmetry": "Au", "relative_intensity": 42, "raman_active": false, "kinetic_energy": "O 74%, V 25%", "motion": "stretches V–O antisymmetrically"}, {"frequency_cm-1": 824, "symmetry": "Au", "relative_intensity": 43, "raman_active": false, "kinetic_energy": "O 73%, V 26%", "motion": "stretches V–O antisymmetrically"}, {"frequency_cm-1": 825, "symmetry": "Ag", "relative_intensity": null, "raman_active": true, "kinetic_energy": "O 84%, V 16%", "motion": "stretches V–O"}, {"frequency_cm-1": 872, "symmetry": "Au", "relative_intensity": 21, "raman_active": false, "kinetic_energy": "O 85%, V 15%", "motion": "stretches V–O"}, {"frequency_cm-1": 882, "symmetry": "Ag", "relative_intensity": null, "raman_active": true, "kinetic_energy": "O 81%, V 19%", "motion": "stretches V–O"}]}, "structure": {"cell": {"a": 6.182, "b": 7.26, "c": 7.247, "alpha": 106.83, "beta": 101.57, "gamma": 109.85}, "sites": [["Ba", "2i", 0.1899, 0.3349, 0.1258], ["Bi", "2i", 0.3939, 0.9572, 0.7473], ["V", "2i", 0.1756, 0.3571, 0.652], ["O", "2i", 0.0369, 0.1827, 0.4018], ["O", "2i", 0.0339, 0.6413, 0.2328], ["O", "2i", 0.2737, 0.9685, 0.9989], ["O", "2i", 0.3432, 0.6066, 0.6607], ["O", "2i", 0.3814, 0.2949, 0.7927]], "relaxed_in": "r²SCAN", "starting_structure": "a guess, made by putting other elements into another crystal's structure, and relaxing or resizing it with learned potentials"}, "ground_state": {"method": "r²SCAN", "program": "dft", "energy_above_hull_meV_per_atom": 0, "magnetic_order": "none"}, "notes_on_the_results": {"notes": ["The Born charges, as means over directions and each element's atoms, are 2.78 for Ba, 4.16 for Bi, 3.66 for V and −2.12 for O. A line's dipole needn't follow from the mean Born charges, since their principal values run from 2.37 to 5.36 for Bi, from 2.94 to 4.31 for V and from −4.70 to −0.78 for O.", "The remaining notes are on the crystal's structure and ground state.", "Without spin–orbit coupling, a wide gap in r²SCAN of an oxide of Bi is typically within about 10% of the measured edge of absorption."]}, "run_times": {"this_property": ["r²SCAN DFPT Γ-point phonons, permittivity and Born charges with their ground state (16 atoms, 36 k-points, further k-points of its own for the field's response): 46 s on 16 vCPUs (Intel Xeon)."]}}